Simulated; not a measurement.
{"reaction": "CuCl + Al(C2H5)3 → Cu(C2H5) + Al(C2H5)2Cl", "what": "Exchange of ligands in the gas: Cl on Cu changes places with C2H5 on the Al of Al(C2H5)3.", "about": "One reaction of two uncharged molecules in the gas. The first is a precursor for atomic layer or chemical vapour deposition, a fragment of one or the product of its earlier exchanges, and the other a co-reactant, etchant, by-product or radical that it may meet. Such reactions run where doses overlap, and are only analogues of those on a surface. The reaction was listed by rule, so the same pair may react faster in another way, and its molecules may never have been made. Each is taken as a monomer, though some, such as BH3 and many of Al's, dimerise. Formulas show which atoms are joined, and no multiple bonds.", "method": {"program": "PySCF 2.15.1, in Gaussian basis sets with density fitting. Elements beyond Kr have scalar-relativistic core potentials, and lighter ones no relativity.", "search": "The learned potential OrbMol-v2 searched each molecule's shapes, conformers and spins. It sought the path from random guesses with the bonds half made, and by drawing the free molecules together, and followed each saddle down on both sides. Isomers of one complex are taken to interconvert freely.", "structures": "The lowest few forms of each molecule and the lowest path's saddles were relaxed in ωB97X-D3(BJ), in def2-TZVP with def2-SVP on C and H. So were that path's intermediates, and the reactants' complex and the deepest one where the potential binds them by over 34 kJ/mol, in one whole spin. That functional also gave the harmonic vibrations (by finite differences), the dipoles, the Mayer bond orders and the Hirshfeld charges, whose free atoms are spherical, spin-restricted Hartree–Fock ones.", "energies": "Single points on those structures in def2-TZVPD, with no counterpoise correction. ωB97M-V is the main method, and each molecule has the spin that is lowest in it. Open shells are unrestricted, and so is a singlet saddle, pair's complex or molecule with a partly filled d shell, where ωB97X-D3(BJ) finds that lower. Those states were tested for stability only in that functional, from which the others start. The d⁰ molecules of Cr, Ru and Os were tested too, unless a doubt says otherwise, but are taken as open shells only where all four functionals prefer that by 8 kJ/mol or more, since exact exchange favours it. Other singlet molecules are restricted and untested. r²SCAN has no exact exchange, and usually puts barriers too low. Spin–orbit coupling is left out, but for the levels of free O, OH and halogen atoms, which are from separate first-order PBE0 runs in our DFT code.", "CCSD(T)": "On restricted Hartree–Fock orbitals with a frozen core, in def2-TZVPP, plus MP2's change on going to def2-QZVPP. It isn't extrapolated to a complete basis. Transition metals' outer s and p shells, and the d shells of Ga to Br and In to I, are correlated in these valence bases with no counterpoise correction, which overbinds their saddles and complexes (by up to 26 kJ/mol, or 39%, in a few tests in MP2).", "thermal_terms": "Ideal gases at 1 bar, of rigid rotors with unscaled harmonic vibrations, each in one conformer. The entropy of modes under about 100 cm⁻¹ is damped by Grimme's formula. All the methods share these terms.", "rates": "Transition-state theory from the free reactants over each saddle, with Eckart's tunnelling. That is in series with their meeting, as hard spheres 5 Å across, and with the products' parting, by detailed balance with such a meeting (or for a single product, with its falling apart at kT/h). They're forward rates, in the limit of high pressure, with any complex in a steady state. An error of 10 kJ/mol changes one eightfold at 300 °C. The shared entropies' error can be tenfold too, and isn't in the spread."}, "known_errors": ["Against measurements on small molecules, ωB97M-V missed three of our five marks. Its reaction enthalpies are off by 7 kJ/mol on average (8%) in 27 cases with no transition metal, which passed, and by 20 (24%) in 14 with one, which missed. Its 16 rates of abstraction are off threefold on average, which passed. Its 12 other rates are off twentyfold, and their changes between like cases by 106%, which missed. The worst are its only two of transition metals: Ti(NMe2)4 with NH3 is ten million times too slow, for no known reason, and Fe(CO)4 with H2, which changes spin, 20,000 times too fast. Its 20 activation energies are off by 7 kJ/mol (42%), which missed. In that order CCSD(T), which lacks that Ti case, is off by 6%, 16%, elevenfold, eightfold and 21%. Four more cases have no calculated rate. Nearly all the rates are of silanes and germanes, and none is of Mo, W, Ru, Rh or Ir, nor of an exchange between centres, a silylation, an addition to an oxo or a transfer of O.", "In 47 random cases with a rate, most of them small, a separate search from other random starts gave one over ten times higher in 1 (2%), by 300,000 times, and over ten times lower in 2.", "DFT refines only the potential's lowest saddle for a stage, unless that fails. "], "molecules": {"CuCl": {"spin": "singlet", "reacting_bonds": ["Cu–Cl 2.08 Å, order 0.94"], "charges_e": ["Cu +0.42"], "dipole_D": 5.57, "symmetry_number": 1}, "Al(C2H5)3": {"spin": "singlet", "reacting_bonds": ["Al–C 1.96 Å, order 1.03"], "charges_e": ["Al +0.57"], "dipole_D": 0.0, "symmetry_number": 3}, "Cu(C2H5)": {"spin": "singlet", "reacting_bonds": ["Cu–C 1.92 Å, order 1.09"], "charges_e": ["Cu +0.26"], "dipole_D": 2.28, "symmetry_number": 1}, "Al(C2H5)2Cl": {"spin": "singlet", "reacting_bonds": ["Al–Cl 2.11 Å, order 1.14"], "charges_e": ["Al +0.56"], "dipole_D": 2.16, "symmetry_number": 2}}, "reaction_enthalpy_at_298_K_kJ_mol": {"ωB97M-V": -27.6, "PW6B95-D3(BJ)": -37.0, "PBE0-D3(BJ)": -35.5, "r²SCAN-D4": -53.3, "CCSD(T)": -37.9, "range": "25.7 kJ/mol, 67% of their mean size", "signs": "agree"}, "of_which_zero_point_kJ_mol": 2.0, "reaction_entropy_at_298_K_J_mol_K": 13.9, "ωB97M-V_reaction_free_energy_at_1_bar_kJ_mol": {"100 °C": -33.2, "200 °C": -35.3, "300 °C": -37.3, "400 °C": -39.4}, "paths": [{"whole_spin": "singlet", "tries": 104, "path": "The lowest found. A lower one may exist.", "stages": [{"no_barrier": "On the potential the free reactants can fall together into an intermediate with both the old and the new bonds with no barrier. ωB97X-D3(BJ) single points at 23 places on that approach, from +6 to -191 kJ/mol over those molecules in their lowest spins, show none over 4 kJ/mol, though one between two of them wouldn't show, and that functional and basis tend to bind more than ωB97M-V does."}, {"saddle_between": "an intermediate with both the old and the new bonds and the products' complex, by descents in DFT", "imaginary_mode_cm-1": "34i", "enthalpy_over_the_free_reactants_at_298_K_kJ_mol": {"ωB97M-V": -129.7, "PW6B95-D3(BJ)": -140.4, "PBE0-D3(BJ)": -137.4, "r²SCAN-D4": -158.5, "range": "28.8 kJ/mol, 20% of their mean size", "signs": "agree"}, "of_which_zero_point_kJ_mol": 4.5, "entropy_at_298_K_J_mol_K": -182.7, "parting": ["Cu–Cl 3.15 Å, order 0.04", "Al–C 2.23 Å, order 0.42"], "forming": ["Cu–C 2.02 Å, order 0.71", "Al–Cl 2.18 Å, order 1.02"], "other_bonds_between_the_two": ["Cu–Al 2.37 Å, order 0.18", "Cu–C 2.43 Å, order 0.13", "Cu–C 2.24 Å, order 0.31", "Cu–H 1.79 Å, order 0.21"], "charge_on_the_first_reactants_atoms_e": 0.13, "structure_Å": "Cu 0.00 0.00 0.00; Cl -2.17 1.11 1.99; Al -1.06 -0.76 1.99; C 1.01 0.04 1.74; H 1.52 0.93 1.31; H 0.69 0.46 2.71; C 2.04 -1.08 1.96; H 1.57 -1.98 2.39; H 2.50 -1.39 1.01; H 2.85 -0.78 2.64; C -1.03 -1.77 3.66; H -0.55 -2.75 3.51; H -2.09 -1.99 3.89; C -0.38 -1.04 4.85; H 0.70 -0.88 4.69; H -0.83 -0.05 5.01; H -0.48 -1.60 5.79; C -1.69 -1.71 0.31; H -1.15 -2.66 0.16; H -2.73 -1.99 0.57; C -1.77 -0.93 -1.02; H -0.78 -0.61 -1.49; H -2.39 -0.02 -0.92; H -2.18 -1.51 -1.86"}], "lowest_complexes_found": [{"what": "an intermediate with both the old and the new bonds", "enthalpy_over_the_free_reactants_at_298_K_kJ_mol": {"ωB97M-V": -155.9, "PW6B95-D3(BJ)": -163.2, "PBE0-D3(BJ)": -162.0, "r²SCAN-D4": -180.0, "range": "24.1 kJ/mol, 15% of their mean size", "signs": "agree"}, "entropy_at_298_K_J_mol_K": -163.1, "parting": ["Cu–Cl 2.22 Å, order 0.63", "Al–C 2.31 Å, order 0.39"], "forming": ["Cu–C 2.01 Å, order 0.70", "Al–Cl 2.39 Å, order 0.51"], "other_bonds_between_the_two": ["Cu–Al 2.36 Å, order 0.24"], "charge_on_the_first_reactants_atoms_e": 0.16}]}], "rates": {"°C": [100, 200, 300, 400], "log10_rate_constant_cm3_per_molecule_and_s": {"ωB97M-V": [-9.5, -9.5, -9.4, -9.4], "PW6B95-D3(BJ)": [-9.5, -9.5, -9.4, -9.4], "PBE0-D3(BJ)": [-9.5, -9.5, -9.4, -9.4], "r²SCAN-D4": [-9.5, -9.5, -9.4, -9.4], "range": [0.0, 0.0, 0.0, 0.0]}, "ωB97M-V_log10_chance_per_collision": [0.0, 0.0, 0.0, 0.0], "ωB97M-V_limited_at_300_°C_by": "the reactants' meeting, so this is only a ceiling, and the need to line up can make the real rate far lower", "ωB97M-V_tunnelling_factor_at_the_highest_saddle": [1.0, 1.0, 1.0, 1.0]}, "doubts": ["Some of these results are doubtful; see the notes after them."], "notes_on_the_results": {"doubts": ["Its highest saddle lies below the free reactants in electronic energy, where transition-state theory overstates the rate.", "At 100 °C and 1 bar a complex's free energy in ωB97M-V is 62 kJ/mol under both the free reactants' and the products'. So once collisions have cooled it the pair can be held there, and the products may come far more slowly than this rate, which counts only free reactants."]}, "run_times": ["search over shapes, conformers and spins, with the learned potential OrbMol-v2, 4 runs (2 to 22 atoms): 8 to 98 s each on 4 vCPUs (AMD EPYC).", "ωB97X-D3(BJ) relaxations and vibrations, and single points in four functionals, in PySCF, 2 runs (2 to 8 atoms): 22 to 208 s each on 16 vCPUs (AMD EPYC).", "ωB97X-D3(BJ) relaxations and vibrations, and single points in four functionals, in PySCF, 2 runs (16 to 22 atoms): 462 to 856 s each on 8 vCPUs (AMD EPYC).", "search for a reaction's path, with the learned potential OrbMol-v2 (24 atoms): 861 s on 16 vCPUs (AMD EPYC).", "ωB97X-D3(BJ) single points along a path, in PySCF (24 atoms): 1,038 s on 8 vCPUs (AMD EPYC).", "ωB97X-D3(BJ) saddle search and vibrations, and single points in four functionals, in PySCF (24 atoms): 4,799 s on 8 vCPUs (AMD EPYC).", "ωB97X-D3(BJ) relaxation of a complex, its vibrations, and single points in four functionals, in PySCF (24 atoms): 2,705 s on 8 vCPUs (AMD EPYC).", "CCSD(T) in a triple-zeta basis, and MP2 in that and a quadruple-zeta one, in PySCF (2 atoms): 59 s on 4 vCPUs (AMD EPYC).", "CCSD(T) in a triple-zeta basis, and MP2 in that and a quadruple-zeta one, in PySCF (22 atoms): 1,993 s on 32 vCPUs (AMD EPYC).", "CCSD(T) in a triple-zeta basis, and MP2 in that and a quadruple-zeta one, in PySCF (8 atoms): 275 s on 8 vCPUs (Intel Xeon).", "CCSD(T) in a triple-zeta basis, and MP2 in that and a quadruple-zeta one, in PySCF (16 atoms): 795 s on 16 vCPUs (AMD EPYC)."]}